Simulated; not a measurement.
{"material": "I-4 Ni₃P(110) on Pm-3m K₃AuO(110)", "family": "metals on semiconductors and insulators", "design": {"substrate": "K3AuO", "film": "Ni3P", "fit": 1}, "method": "One abrupt interface between two stoichiometric slabs in vacuum, at 0 K, with the film strained to the substrate. Each crystal was relaxed beforehand in r²SCAN+rVV10 in VASP. The learned potential PET-MAD ranked its faces and endings, and with D3 chose the arrangement, and but for a ferromagnet set the film's thinning and inner displacements and each slab's far face, which DFT holds as they are. r²SCAN+rVV10 in our DFT code (PAW, 480 eV, dipole correction) relaxed up to 6 Å on each side of the interface, and the same atoms of each slab alone, for up to three pairs of endings. The values are those of the pair with the highest work of separation less what its two cuts cost in the potential. Band edges are those of the unstrained bulk crystals in HSE06, plus any spin–orbit shift from r²SCAN in VASP, lined up by the atoms' potentials in each slab's middle, and followed to the interface along any field there.", "check_against_measurements": {"summary": "The barriers were compared with published measurements on 249 pairs, whatever face was measured and with a pair's two barriers related by its measured gap, and were 0.45 eV off for electrons and 0.53 for holes (root mean square), with the largest misses on wide gaps. Their differences between two substrates under one metal beat predicting none, though for electrons only narrowly without the gaps of over 5 eV, but those between two metals on one substrate didn't: they were 0.44 eV off against 0.38, though 70% of those measured at 0.2 eV or more had the right sign. The works were compared with those of 62 pairs, mostly from liquid drops on ceramics or glass and then raised by 28% (the median by which the solid metals' calculated surface energies exceed their liquids' measured surface tensions), and were 0.76 J/m² too high on average, most of all on nitrides, SiC and diamond, and their differences were worse than predicting none (1.04 against 0.54 J/m²). The dipole is unchecked. Where two metals' barriers were calculated to differ by 0.65 eV or more, the measured difference was typically a third of that, so a ranking of metals is the calculation's, and may not hold in real contacts. The 25 electron barriers that were calculated at 0.6 eV or less, with 1.5 eV or more for holes, were 0.5 eV too low on average. About a fifth of the library was added after this comparison: most of its magnets, ordered alloys and semimetals, every crystal of over 24 atoms, and those with Pr, Nd or a noble gas. Eleven electron barriers with those metals, seven of them Cr's, were then 0.77 eV off, or 0.43 without Cr on BN, which was 2.2 eV too low. Three more were stopped unfinished.", "properties": {"electron barrier": {"bar": "missed, with an error in a change of substrate of 0.63 eV, against a bar of 0.40 and 1.31 for predicting no change", "least_change_taken_as_resolved": "0.65 eV"}, "hole barrier": {"bar": "missed, with an error in a change of substrate of 0.80 eV, against a bar of 0.40 and 1.71 for predicting no change", "least_change_taken_as_resolved": "0.8 eV"}}, "failed": {"a barrier's change between two metals on one substrate": "an error of 0.44 eV, against a bar of 0.40 and 0.38 for predicting no change", "work of separation": "an error in a change of 1.04 J/m², against a bar of 0.45 and 0.54 for predicting no change"}}, "known_limit": "An outer plane is only partly filled on K₃AuO(110) (which keeps K of a plane of K₂). Such a face's bare levels may be far from a real surface's, and so may the line-up where the crystals hardly bond. Against measurements of liquid metals on crystals with a gap, this method's works of separation did worse than predicting no change. They are those of ideal, clean faces, and can be many times the measured ones, above all on diamond, SiC and nitrides.", "warnings": ["Nothing tests whether the two crystals would react, or whether this interface could be grown. Other faces, endings or oxygen contents can give very different values."], "caution": "Some of these results are doubtful; see the notes after them.", "substrate": {"formula": "K3AuO", "space_group": "Pm-3m", "lattice_lengths_A": [5.185, 5.185, 5.185], "face": "(110)", "cells_in_the_ending": 1, "outer_planes_before_relaxing": "K, KAuO at 1.8 Å", "hse06_gap_eV": 1.41, "spin_orbit_coupling_included": true, "bare_ionisation_energy_eV": 2.37, "bare_electron_affinity_eV": 0.96}, "film": {"formula": "Ni3P", "space_group": "I-4", "lattice_lengths_A": [8.844, 8.844, 4.317], "face": "(110)", "cells_in_the_ending": 1, "outer_planes_before_relaxing": "Ni₂, NiP at 0.4 Å, P at 1.0 Å, Ni at 1.3 Å", "bare_work_function_eV": 4.89}, "fit": "4 cells of Ni₃P(110) on 3 of K₃AuO(110), with [001] along [1-11], in 114.1 Å² and 218 atoms; the film is strained by +4.0% and +1.6% in the plane and −2.3% along its normal", "values": {"electron_barrier_eV": 0.88, "hole_barrier_eV": 0.53, "work_of_separation_J_per_m2": 0.57, "shortest_distance_across_A": 2.94, "interface_dipole_eV": 3.06}, "standard_errors": {"electron_barrier_eV": 0.2, "hole_barrier_eV": 0.2}, "definitions": {"electron_barrier_eV": "The substrate's conduction edge less the Fermi level.", "hole_barrier_eV": "The Fermi level less the substrate's valence edge.", "work_of_separation_J_per_m2": "The energy to part the interface into two relaxed slabs, with the film still strained.", "shortest_distance_across_A": "The shortest distance between an atom of the substrate and one of the film.", "interface_dipole_eV": "How far joining raises the film's levels against the substrate's, from where a common vacuum level puts them.", "standard_errors": "Rough allowances for tied endings, a field in a slab or charge in r²SCAN's bands. They aren't statistical, and leave out the method's own error."}, "search": ["the learned potential PET-MAD, with D3's dispersion, relaxed 32 placings, and has a work of separation of 0.62 J/m² for this one", "K₃AuO ends, before relaxing and in one cell of its face, in K, KAuO at 1.8 Å", "Ni₃P ends, before relaxing and in one cell of its face, in Ni₂, NiP at 0.4 Å, P at 1.0 Å, Ni at 1.3 Å"], "other_endings": [], "bonding": "shortest distance across 2.94 Å (Ni–K, the film's atom first); contacts within 1.17 times their covalent radii and 0.7 Å of both atoms' shortest: Ni–K 11.4 per nm² at 2.94–3.82 Å, P–K 3.5 per nm² at 3.08–3.53 Å", "structure": {"cell_A": [[5.185, 7.333, 0.0], [-10.371, 7.333, 0.0], [0.0, 0.0, 48.0]], "symbols": "K K Au O K K K Au O K K K Au O K K K Au O K K K Au O K K K Au O K K K Au O K K K Au O K K K Au O K K K Au O K K K Au O K K K Au O K K K Au O K K K Au O K K K Au O K K K Au O K K K Au O K K K Au O K Ni Ni P Ni P Ni Ni Ni Ni Ni Ni P Ni P Ni Ni Ni Ni P Ni P Ni Ni Ni Ni Ni Ni P Ni P Ni Ni Ni Ni P Ni P Ni Ni Ni Ni Ni Ni P Ni P Ni Ni Ni Ni P Ni P Ni Ni Ni Ni Ni Ni P Ni P Ni Ni Ni Ni P Ni P Ni Ni Ni Ni Ni Ni P Ni P Ni Ni Ni Ni P Ni P Ni Ni Ni Ni Ni Ni P Ni P Ni Ni Ni Ni P Ni P Ni Ni Ni Ni Ni Ni P Ni P Ni Ni Ni Ni P Ni P Ni Ni Ni Ni Ni Ni P Ni P Ni Ni", "substrate_atoms": 90, "positions_from_the_learned_potential_A": [[-2.6, 9.4, 7.04], [-5.18, 6.96, 8.4], [-5.19, 10.75, 8.67], [-2.6, 7.41, 8.43], [-2.6, 12.68, 10.09], [-2.59, 8.98, 10.48], [-5.19, 11.0, 12.11], [-5.19, 7.33, 12.11], [-2.59, 11.0, 12.11], [-2.59, 9.17, 13.94], [-7.78, 5.5, 13.94], [-5.19, 7.33, 15.77], [-5.19, 11.0, 15.77], [-2.59, 7.33, 15.77], [-7.78, 5.5, 17.61], [-2.59, 9.17, 17.61], [-5.19, 11.0, 19.44], [-5.19, 7.33, 19.44], [-2.59, 11.0, 19.44], [-2.59, 9.17, 21.27], [-7.78, 5.5, 21.27], [-5.17, 7.39, 23.13], [-5.19, 10.97, 22.96], [-2.57, 7.31, 23.1], [-2.55, 12.62, 24.74], [-2.56, 9.0, 25.15], [-5.18, 10.64, 27.27], [-5.24, 7.22, 26.45], [-2.54, 10.99, 26.73], [-7.66, 5.78, 27.95], [-7.78, 9.4, 7.04], [-5.18, 14.29, 8.4], [-0.0, 3.42, 8.67], [-7.78, 7.41, 8.43], [2.59, 5.34, 10.09], [-7.78, 8.98, 10.48], [0.0, 3.67, 12.11], [0.0, 0.0, 12.11], [2.59, 3.67, 12.11], [-7.78, 9.17, 13.94], [2.59, 5.5, 13.94], [0.0, 0.0, 15.77], [-0.0, 3.67, 15.77], [-7.78, 7.33, 15.77], [2.59, 5.5, 17.61], [-7.78, 9.17, 17.61], [-0.0, 3.67, 19.44], [0.0, 0.0, 19.44], [2.59, 3.67, 19.44], [-7.78, 9.17, 21.27], [2.59, 5.5, 21.27], [0.02, 0.02, 23.14], [0.0, 3.62, 22.95], [-7.76, 7.34, 23.09], [2.59, 5.35, 24.77], [-7.81, 9.09, 25.15], [0.04, 3.33, 27.57], [-5.09, 14.51, 26.49], [2.61, 3.81, 26.75], [2.72, 5.97, 28.07], [-2.6, 2.06, 7.04], [0.0, 6.96, 8.4], [-0.0, 10.75, 8.67], [2.59, 7.41, 8.43], [-2.6, 5.34, 10.09], [2.59, 8.98, 10.48], [0.0, 11.0, 12.11], [0.0, 7.33, 12.11], [-2.59, 3.67, 12.11], [-2.59, 1.83, 13.94], [-2.59, 5.5, 13.94], [0.0, 7.33, 15.77], [-5.19, 3.67, 15.77], [2.59, 7.33, 15.77], [-2.59, 5.5, 17.61], [-2.59, 1.83, 17.61], [-5.19, 3.67, 19.44], [0.0, 7.33, 19.44], [-2.59, 3.67, 19.44], [-2.59, 1.83, 21.27], [-2.59, 5.5, 21.27], [0.02, 7.39, 23.2], [0.0, 10.95, 22.95], [2.61, 7.37, 23.1], [-2.54, 5.23, 24.74], [2.65, 9.05, 25.23], [0.03, 10.51, 27.45], [0.06, 7.14, 26.63], [-2.58, 3.77, 26.86], [-2.68, 6.03, 27.91], [-4.23, 4.56, 40.96], [-6.82, 5.13, 40.92], [-0.83, 10.47, 40.82], [-8.06, 7.41, 40.73], [-6.33, 8.91, 40.46], [-5.51, 6.87, 40.02], [-3.32, 5.53, 38.99], [-5.62, 4.45, 38.9], [-7.66, 5.83, 38.64], [-7.35, 8.38, 38.51], [-5.22, 6.78, 37.6], [-0.34, 10.37, 37.29], [-3.93, 4.64, 36.75], [-6.01, 8.66, 36.77], [-6.4, 4.92, 36.45], [-7.83, 7.14, 36.38], [-0.48, 10.2, 35.06], [-5.62, 7.11, 35.08], [-4.83, 5.07, 34.7], [-6.72, 9.36, 34.74], [-7.68, 7.32, 34.22], [-6.87, 5.2, 33.88], [-4.64, 3.73, 32.95], [-4.36, 6.25, 32.84], [-6.32, 7.73, 32.62], [-8.7, 6.6, 32.54], [-6.7, 4.97, 31.45], [-4.5, 4.87, 31.0], [-0.15, 10.07, 30.75], [-7.44, 6.95, 30.76], [-5.29, 6.82, 30.56], [-6.7, 9.1, 30.52], [-5.52, 13.72, 40.96], [2.25, 6.96, 40.92], [3.06, 4.97, 40.82], [1.01, 9.24, 40.73], [-2.44, 3.41, 40.46], [-1.62, 1.37, 40.02], [-9.8, 7.36, 38.99], [3.45, 6.28, 38.9], [1.41, 7.66, 38.64], [-3.46, 2.88, 38.51], [-1.33, 1.28, 37.6], [-6.82, 12.21, 37.29], [-5.23, 13.81, 36.75], [-2.12, 3.16, 36.77], [2.67, 6.76, 36.45], [1.25, 8.97, 36.38], [-6.97, 12.03, 35.07], [-1.74, 1.62, 35.07], [4.24, 6.91, 34.7], [-2.83, 3.85, 34.73], [1.38, 9.15, 34.19], [2.2, 7.03, 33.89], [-5.93, 12.9, 32.96], [-0.49, 0.76, 32.83], [-2.47, 2.21, 32.56], [0.39, 8.41, 32.48], [2.38, 6.81, 31.46], [4.56, 6.72, 31.02], [-6.64, 11.89, 30.78], [1.62, 8.74, 30.63], [-1.42, 1.31, 30.53], [-2.81, 3.59, 30.44], [-1.63, 8.22, 40.96], [-4.23, 8.8, 40.92], [-3.42, 6.8, 40.82], [-5.47, 11.08, 40.73], [-3.74, 12.57, 40.46], [-2.91, 10.53, 40.02], [-0.73, 9.19, 38.99], [-3.03, 8.12, 38.9], [-5.07, 9.5, 38.64], [-4.75, 12.04, 38.51], [-2.63, 10.45, 37.6], [-2.93, 6.71, 37.29], [-1.34, 8.31, 36.75], [-3.42, 12.33, 36.77], [-3.81, 8.59, 36.45], [-5.24, 10.8, 36.38], [-3.08, 6.52, 35.07], [-3.02, 10.78, 35.07], [-2.23, 8.75, 34.7], [-4.13, 13.02, 34.74], [-5.09, 11.0, 34.21], [-4.27, 8.86, 33.89], [-2.04, 7.4, 32.97], [-1.77, 9.92, 32.82], [-3.73, 11.36, 32.6], [-6.08, 10.24, 32.52], [-4.08, 8.64, 31.46], [-1.9, 8.56, 31.0], [-2.74, 6.43, 30.83], [-4.86, 10.57, 30.67], [-2.71, 10.49, 30.48], [-4.16, 12.73, 30.59], [-8.12, 10.06, 40.96], [-0.34, 3.3, 40.92], [0.47, 1.3, 40.82], [-1.58, 5.58, 40.73], [0.15, 7.07, 40.46], [0.98, 5.03, 40.02], [-7.21, 11.03, 38.99], [0.86, 2.62, 38.9], [-1.18, 4.0, 38.64], [-0.86, 6.54, 38.51], [1.26, 4.95, 37.6], [-9.41, 8.54, 37.29], [-7.82, 10.14, 36.75], [0.47, 6.83, 36.77], [0.08, 3.09, 36.45], [-1.35, 5.3, 36.38], [-9.56, 8.36, 35.06], [0.85, 5.28, 35.07], [1.65, 3.24, 34.7], [-0.23, 7.53, 34.73], [-1.22, 5.48, 34.2], [-0.39, 3.35, 33.88], [-8.53, 9.24, 32.95], [2.12, 4.42, 32.85], [0.13, 5.9, 32.61], [-2.2, 4.71, 32.49], [-0.23, 3.12, 31.45], [1.97, 3.04, 31.01], [-9.23, 8.24, 30.74], [-0.98, 5.08, 30.67], [1.16, 4.98, 30.62], [-0.23, 7.25, 30.47]], "relaxed_positions_A": [[-2.6, 9.4, 7.04], [-5.18, 6.96, 8.4], [-5.19, 10.75, 8.67], [-2.6, 7.41, 8.43], [-2.6, 12.68, 10.09], [-2.59, 8.98, 10.48], [-5.19, 11.0, 12.11], [-5.19, 7.33, 12.11], [-2.59, 11.0, 12.11], [-2.59, 9.17, 13.94], [-7.78, 5.5, 13.94], [-5.19, 7.33, 15.77], [-5.19, 11.0, 15.77], [-2.59, 7.33, 15.77], [-7.78, 5.5, 17.61], [-2.59, 9.17, 17.61], [-5.19, 11.0, 19.44], [-5.19, 7.33, 19.44], [-2.59, 11.0, 19.44], [-2.59, 9.17, 21.27], [-7.78, 5.5, 21.27], [-5.18, 7.39, 23.13], [-5.19, 10.98, 22.95], [-2.57, 7.3, 23.1], [-2.56, 12.61, 24.73], [-2.55, 8.99, 25.16], [-5.18, 10.61, 27.3], [-5.24, 7.24, 26.42], [-2.55, 11.0, 26.71], [-7.67, 5.78, 27.94], [-7.78, 9.4, 7.04], [-5.18, 14.29, 8.4], [-0.0, 3.42, 8.67], [-7.78, 7.41, 8.43], [2.59, 5.34, 10.09], [-7.78, 8.98, 10.48], [0.0, 3.67, 12.11], [0.0, 0.0, 12.11], [2.59, 3.67, 12.11], [-7.78, 9.17, 13.94], [2.59, 5.5, 13.94], [0.0, 0.0, 15.77], [0.0, 3.67, 15.77], [-7.78, 7.33, 15.77], [2.59, 5.5, 17.61], [-7.78, 9.17, 17.61], [0.0, 3.67, 19.44], [0.0, 0.0, 19.44], [2.59, 3.67, 19.44], [-7.78, 9.17, 21.27], [2.59, 5.5, 21.27], [0.01, 0.03, 23.15], [0.01, 3.63, 22.94], [-7.77, 7.34, 23.09], [2.58, 5.34, 24.77], [-7.82, 9.08, 25.17], [0.04, 3.32, 27.59], [-5.1, 14.52, 26.48], [2.61, 3.82, 26.75], [2.72, 6.0, 28.08], [-2.6, 2.06, 7.04], [0.0, 6.96, 8.4], [-0.0, 10.75, 8.67], [2.59, 7.41, 8.43], [-2.6, 5.34, 10.09], [2.59, 8.98, 10.48], [0.0, 11.0, 12.11], [0.0, 7.33, 12.11], [-2.59, 3.67, 12.11], [-2.59, 1.83, 13.94], [-2.59, 5.5, 13.94], [0.0, 7.33, 15.77], [-5.19, 3.67, 15.77], [2.59, 7.33, 15.77], [-2.59, 5.5, 17.61], [-2.59, 1.83, 17.61], [-5.19, 3.67, 19.44], [0.0, 7.33, 19.44], [-2.59, 3.67, 19.44], [-2.59, 1.83, 21.27], [-2.59, 5.5, 21.27], [0.02, 7.39, 23.2], [0.01, 10.97, 22.94], [2.6, 7.36, 23.11], [-2.55, 5.23, 24.74], [2.66, 9.04, 25.25], [0.03, 10.51, 27.46], [0.05, 7.17, 26.59], [-2.59, 3.77, 26.84], [-2.69, 6.03, 27.91], [-4.21, 4.55, 40.97], [-6.81, 5.12, 40.92], [-0.82, 10.46, 40.83], [-8.05, 7.4, 40.73], [-6.32, 8.9, 40.46], [-5.49, 6.86, 40.03], [-3.31, 5.52, 38.99], [-5.61, 4.45, 38.9], [-7.65, 5.82, 38.64], [-7.33, 8.37, 38.52], [-5.21, 6.78, 37.61], [-0.32, 10.37, 37.29], [-3.92, 4.63, 36.76], [-6.0, 8.65, 36.77], [-6.39, 4.92, 36.46], [-7.82, 7.13, 36.38], [-0.48, 10.19, 35.06], [-5.62, 7.11, 35.08], [-4.83, 5.07, 34.69], [-6.72, 9.34, 34.74], [-7.68, 7.29, 34.22], [-6.85, 5.17, 33.87], [-4.65, 3.73, 32.95], [-4.36, 6.27, 32.85], [-6.34, 7.75, 32.62], [-8.71, 6.61, 32.53], [-6.71, 4.96, 31.42], [-4.51, 4.88, 31.01], [-0.14, 10.07, 30.75], [-7.43, 6.97, 30.77], [-5.29, 6.83, 30.57], [-6.7, 9.12, 30.52], [-5.51, 13.72, 40.97], [2.26, 6.96, 40.92], [3.07, 4.96, 40.83], [1.03, 9.24, 40.73], [-2.43, 3.4, 40.46], [-1.6, 1.36, 40.03], [-9.79, 7.35, 38.99], [3.46, 6.28, 38.9], [1.42, 7.66, 38.64], [-3.44, 2.87, 38.52], [-1.32, 1.28, 37.61], [-6.81, 12.2, 37.29], [-5.22, 13.8, 36.76], [-2.11, 3.15, 36.77], [2.68, 6.75, 36.46], [1.26, 8.96, 36.38], [-6.97, 12.02, 35.07], [-1.74, 1.62, 35.07], [4.25, 6.91, 34.69], [-2.84, 3.84, 34.73], [1.39, 9.12, 34.19], [2.22, 7.01, 33.87], [-5.94, 12.9, 32.96], [-0.5, 0.78, 32.83], [-2.49, 2.23, 32.56], [0.38, 8.42, 32.48], [2.37, 6.81, 31.45], [4.55, 6.72, 31.02], [-6.64, 11.89, 30.78], [1.62, 8.76, 30.63], [-1.42, 1.32, 30.53], [-2.81, 3.61, 30.45], [-1.62, 8.22, 40.97], [-4.22, 8.79, 40.92], [-3.41, 6.79, 40.83], [-5.45, 11.07, 40.73], [-3.72, 12.57, 40.46], [-2.9, 10.53, 40.03], [-0.72, 9.19, 38.99], [-3.02, 8.11, 38.9], [-5.06, 9.49, 38.64], [-4.74, 12.04, 38.52], [-2.61, 10.44, 37.61], [-2.92, 6.7, 37.29], [-1.33, 8.3, 36.76], [-3.41, 12.32, 36.77], [-3.8, 8.58, 36.46], [-5.22, 10.8, 36.38], [-3.08, 6.52, 35.07], [-3.02, 10.78, 35.08], [-2.22, 8.75, 34.7], [-4.13, 13.0, 34.74], [-5.09, 10.96, 34.21], [-4.25, 8.84, 33.88], [-2.04, 7.41, 32.97], [-1.77, 9.94, 32.83], [-3.74, 11.38, 32.6], [-6.1, 10.26, 32.52], [-4.09, 8.64, 31.45], [-1.9, 8.55, 31.01], [-2.73, 6.42, 30.83], [-4.85, 10.58, 30.69], [-2.71, 10.49, 30.51], [-4.16, 12.74, 30.59], [-8.1, 10.05, 40.97], [-0.33, 3.29, 40.92], [0.48, 1.29, 40.83], [-1.57, 5.57, 40.73], [0.16, 7.07, 40.46], [0.99, 5.03, 40.03], [-7.2, 11.02, 38.99], [0.87, 2.61, 38.9], [-1.17, 3.99, 38.64], [-0.85, 6.54, 38.52], [1.27, 4.94, 37.61], [-9.4, 8.53, 37.29], [-7.81, 10.13, 36.76], [0.48, 6.82, 36.77], [0.09, 3.08, 36.46], [-1.33, 5.3, 36.38], [-9.56, 8.35, 35.06], [0.85, 5.28, 35.07], [1.65, 3.24, 34.7], [-0.23, 7.52, 34.73], [-1.22, 5.45, 34.2], [-0.38, 3.34, 33.87], [-8.54, 9.24, 32.95], [2.11, 4.44, 32.85], [0.12, 5.92, 32.6], [-2.21, 4.71, 32.49], [-0.23, 3.11, 31.43], [1.97, 3.04, 31.01], [-9.23, 8.23, 30.74], [-0.97, 5.08, 30.68], [1.17, 4.98, 30.62], [-0.22, 7.26, 30.47]], "largest_force_eV_per_A": 0.026}, "notes_on_the_results": {"warnings": ["The Fermi level has reached r²SCAN's own valence band, whose carriers hold it back, so the barriers are less sure. The edges are read just behind the relaxed atoms."]}, "run_times": ["structure search with the learned potential PET-MAD and D3 (218 atoms): 286 s on 16 vCPUs (AMD EPYC).", "r²SCAN+rVV10 potentials and edges of a bulk crystal in our DFT code (5 atoms): 5 s on 16 vCPUs (AMD EPYC).", "HSE06 band edges of a bulk crystal in our DFT code (5 atoms): 5 s on 16 vCPUs (AMD EPYC).", "r²SCAN+rVV10 relaxation of a slab in our DFT code, 3 runs (90 to 218 atoms): 89 to 1,158 s each on 16 vCPUs (AMD EPYC).", "r²SCAN+rVV10 single point of a slab in our DFT code (218 atoms): 850 s on 60 vCPUs (AMD EPYC).", "r²SCAN+rVV10 single point of a slab in our DFT code, 2 runs (90 to 128 atoms): 149 to 240 s each on 16 vCPUs (AMD EPYC)."]}